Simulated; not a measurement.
{"series": "Metals in amorphous WO₃", "what_changes": "the metal", "about": "These values are gathered from the members' own records, and the series may have further members that aren't given here. A pair of members is compared in the methods that have both. The methods disagree on it if two put it in opposite orders, each by more than any stated margin, and it's otherwise too close to tell if one is within that margin. Signs are counted likewise. A percentage is null where the mean size is within the margin. Agreement between methods doesn't show that they're right.", "quantities": [{"quantity": "the energy of solution from its own crystal, at the stablest charge with the Fermi level at mid-gap, in eV", "methods_and_checks": ["Plane-wave PAW DFT, at Γ, as means over one to four periodic amorphous cells. The cells were quenched by a learned potential, or built by bond switching with an assumed chemistry and annealed by one, and then relaxed by DFT. r²SCAN found the structures. The other methods are single points at its lowest sites and its one or two highest tops, and may themselves prefer others. DD-PBE0 is PBE0 with 1/ε∞ of exact exchange. The guest is one added atom, and a charge is the whole cell's. No energy of solution was checked against a measurement. Mid-gap is at another absolute energy in each film. A missed site leaves an energy too high, most often for a metal that reacts with the film."]}, {"quantity": "the energy of solution from the free atom, at the stablest charge with the Fermi level at mid-gap, in eV", "methods_and_checks": ["Plane-wave PAW DFT, at Γ, as means over one to four periodic amorphous cells. The cells were quenched by a learned potential, or built by bond switching with an assumed chemistry and annealed by one, and then relaxed by DFT. r²SCAN found the structures. The other methods are single points at its lowest sites and its one or two highest tops, and may themselves prefer others. DD-PBE0 is PBE0 with 1/ε∞ of exact exchange. The guest is one added atom, and a charge is the whole cell's. No energy of solution was checked against a measurement. Mid-gap is at another absolute energy in each film. A missed site leaves an energy too high, most often for a metal that reacts with the film."], "members": [{"member": "Li", "note": "Its charge is +1. r²SCAN's cells give -6.41 and -6.17. Some have doubts on their site or state.", "r²SCAN": -6.29, "r²SCAN+rVV10": -6.23, "PBEsol": -6.04, "HSE06": -6.61, "DD-PBE0": -6.69}, {"member": "Be", "note": "Its charge is +2. r²SCAN's cells give -9.77 and -10.53. Some have doubts on their site or state.", "r²SCAN": -10.15, "r²SCAN+rVV10": -9.91, "PBEsol": -9.84, "HSE06": -11.05, "DD-PBE0": -11.2}, {"member": "Na", "note": "Its charge is +1. r²SCAN's cells give -5.83 and -5.51.", "r²SCAN": -5.67, "r²SCAN+rVV10": -5.76, "PBEsol": -5.38, "HSE06": -5.75, "DD-PBE0": -5.85}, {"member": "Mg", "note": "Its charge is +2. r²SCAN's cells give -9.04 and -9.17. Some have doubts on their site or state.", "r²SCAN": -9.1, "r²SCAN+rVV10": -9.01, "PBEsol": -8.38, "HSE06": -9.51, "DD-PBE0": -9.68}, {"member": "Al", "note": "Its charge is +3. r²SCAN's cells give -12.48 and -12.68. Some have doubts on their site or state.", "r²SCAN": -12.58, "r²SCAN+rVV10": -12.48, "PBEsol": -11.89, "HSE06": -13.36, "DD-PBE0": -13.6}, {"member": "K", "note": "Its charge is +1. r²SCAN's cells give -5.96 and -5.94.", "r²SCAN": -5.95, "r²SCAN+rVV10": -6.09, "PBEsol": -5.65, "HSE06": -6.04, "DD-PBE0": -6.15}, {"member": "Ca", "note": "Its charge is +2. r²SCAN's cells give -10.39 and -10.49. Some have doubts on their site or state.", "r²SCAN": -10.44, "r²SCAN+rVV10": -10.54, "PBEsol": -9.92, "HSE06": -10.5, "DD-PBE0": -10.69}, {"member": "Sc", "note": "Its charge is +3. r²SCAN's cells give -14.30 and -14.32. Some have doubts on their site or state.", "r²SCAN": -14.31, "r²SCAN+rVV10": -14.23, "PBEsol": -13.87, "HSE06": -14.94, "DD-PBE0": -15.11}, {"member": "Ti", "note": "Its charge is +4. r²SCAN's cells give -14.42 and -14.63. Some have doubts on their site or state.", "r²SCAN": -14.53, "r²SCAN+rVV10": -14.4, "PBEsol": -14.81, "HSE06": -15.28, "DD-PBE0": -15.37}, {"member": "V", "note": "Its charge is +5. r²SCAN's cells give -14.80 and -14.14. Some have doubts on their site or state.", "r²SCAN": -14.47, "r²SCAN+rVV10": -14.3, "PBEsol": -14.71, "HSE06": -15.03, "DD-PBE0": -15.08}, {"member": "Cr", "note": "Its charge is +3. r²SCAN's cells give -9.62 and -9.37. Some have doubts on their site or state.", "r²SCAN": -9.49, "r²SCAN+rVV10": -9.58, "PBEsol": -9.25, "HSE06": -9.83, "DD-PBE0": -10.04}, {"member": "Mn", "note": "Its charge is +3 in r²SCAN, r²SCAN+rVV10 and PBEsol; +2 in HSE06 and DD-PBE0. r²SCAN's cells give -7.96 and -8.62. Some have doubts on their site or state.", "r²SCAN": -8.29, "r²SCAN+rVV10": -8.39, "PBEsol": -8.31, "HSE06": -8.38, "DD-PBE0": -8.52}, {"member": "Fe", "note": "Some have doubts on their site or state.", "r²SCAN": -8.94, "r²SCAN+rVV10": -9.01, "PBEsol": -8.64, "HSE06": -9.07, "DD-PBE0": -9.24}, {"member": "Co", "note": "Its charge is +2. r²SCAN's cells give -7.36 and -8.31. Some have doubts on their site or state.", "r²SCAN": -7.84, "r²SCAN+rVV10": -7.86, "PBEsol": -7.54, "HSE06": -8.01, "DD-PBE0": -8.15}, {"member": "Ni", "note": "Its charge is +2. r²SCAN's cells give -7.89 and -7.82. Some have doubts on their site or state.", "r²SCAN": -7.86, "r²SCAN+rVV10": -7.7, "PBEsol": -7.28, "HSE06": -8.29, "DD-PBE0": -8.45}, {"member": "Cu", "note": "Its charge is +2. r²SCAN's cells give -5.82 and -5.76. Some have doubts on their site or state.", "r²SCAN": -5.79, "r²SCAN+rVV10": -5.74, "PBEsol": -5.25, "HSE06": -6.14, "DD-PBE0": -6.35}, {"member": "Zn", "note": "Some have doubts on their site or state.", "r²SCAN": -5.91, "r²SCAN+rVV10": -5.9, "PBEsol": -5.38, "HSE06": -6.36, "DD-PBE0": -6.55}, {"member": "Ga", "note": "Its charge is +3. r²SCAN's cells give -8.62 and -8.60. Some have doubts on their site or state.", "r²SCAN": -8.61, "r²SCAN+rVV10": -8.5, "PBEsol": -8.02, "HSE06": -9.58, "DD-PBE0": -9.82}, {"member": "Ge", "note": "Some have doubts on their site or state.", "r²SCAN": -9.01, "r²SCAN+rVV10": -8.99, "PBEsol": -8.58, "HSE06": -10.13, "DD-PBE0": -10.44}, {"member": "Rb", "note": "Its charge is +1. r²SCAN's cells give -5.99 and -5.99.", "r²SCAN": -5.99, "r²SCAN+rVV10": -6.1, "PBEsol": -5.64, "HSE06": -6.16, "DD-PBE0": -6.26}, {"member": "Sr", "r²SCAN": -10.46, "r²SCAN+rVV10": -10.65, "PBEsol": -9.83, "HSE06": -10.56, "DD-PBE0": -10.79}, {"member": "Y", "note": "Its charge is +3. r²SCAN's cells give -14.42 and -14.76. Some have doubts on their site or state.", "r²SCAN": -14.59, "r²SCAN+rVV10": -14.58, "PBEsol": -14.06, "HSE06": -15.39, "DD-PBE0": -15.64}, {"member": "Zr", "note": "Its charge is +4. r²SCAN's cells give -16.22 and -17.28.", "r²SCAN": -16.75, "r²SCAN+rVV10": -16.82, "PBEsol": -16.97, "HSE06": -17.86, "DD-PBE0": -18.13}, {"member": "Nb", "note": "Its charge is +5. r²SCAN's cells give -16.11 and -15.87. Some have doubts on their site or state.", "r²SCAN": -15.99, "r²SCAN+rVV10": -15.97, "PBEsol": -16.41, "HSE06": -17.11, "DD-PBE0": -17.35}, {"member": "Mo", "note": "Its charge is +6. r²SCAN's cells give -13.08 and -13.73. Some have doubts on their site or state.", "r²SCAN": -13.4, "r²SCAN+rVV10": -13.23, "PBEsol": -14.16, "HSE06": -14.75, "DD-PBE0": -14.89}, {"member": "Ru", "note": "Its charge is +4. r²SCAN's cells give -8.71 and -9.27. Some have doubts on their site or state.", "r²SCAN": -8.99, "r²SCAN+rVV10": -9.11, "PBEsol": -9.56, "DD-PBE0": -9.47}, {"member": "Pd", "note": "Some have doubts on their site or state.", "r²SCAN": -5.25, "r²SCAN+rVV10": -5.24, "PBEsol": -5.16, "HSE06": -5.2, "DD-PBE0": -5.24}, {"member": "Ag", "note": "Its charge is +1. r²SCAN's cells give -4.11 and -4.37. Some have doubts on their site or state.", "r²SCAN": -4.24, "r²SCAN+rVV10": -4.35, "HSE06": -4.2, "DD-PBE0": -4.28}, {"member": "Cd", "note": "Its charge is +2. r²SCAN's cells give -4.58 and -5.09. Some have doubts on their site or state.", "r²SCAN": -4.83, "r²SCAN+rVV10": -4.81, "PBEsol": -4.2, "HSE06": -5.37, "DD-PBE0": -5.59}, {"member": "In", "r²SCAN": -7.86, "r²SCAN+rVV10": -7.95, "PBEsol": -7.24, "HSE06": -8.52, "DD-PBE0": -8.78}, {"member": "Sn", "r²SCAN": -8.28, "r²SCAN+rVV10": -8.14, "PBEsol": -7.9, "HSE06": -9.54, "DD-PBE0": -9.83}, {"member": "Sb", "note": "Its charge is +3 in r²SCAN, r²SCAN+rVV10 and PBEsol; +5 in HSE06 and DD-PBE0. r²SCAN's cells give -7.15 and -6.55. Some have doubts on their site or state.", "r²SCAN": -6.85, "r²SCAN+rVV10": -7.01, "PBEsol": -6.97, "HSE06": -8.18, "DD-PBE0": -8.54}, {"member": "Cs", "note": "Its charge is +1. r²SCAN's cells give -6.14 and -6.16.", "r²SCAN": -6.15, "r²SCAN+rVV10": -6.31, "PBEsol": -5.79, "HSE06": -6.31, "DD-PBE0": -6.41}, {"member": "La", "note": "Its charge is +3. r²SCAN's cells give -14.64 and -15.85. Some have doubts on their site or state.", "r²SCAN": -15.25, "r²SCAN+rVV10": -15.63, "PBEsol": -14.98, "HSE06": -15.75, "DD-PBE0": -16.07}, {"member": "Ta", "note": "Its charge is +5. r²SCAN's cells give -18.77 and -17.92. Some have doubts on their site or state.", "r²SCAN": -18.34, "r²SCAN+rVV10": -18.32, "PBEsol": -18.33, "HSE06": -19.41, "DD-PBE0": -19.69}, {"member": "W", "note": "Its charge is +6. r²SCAN's cells give -16.10 and -16.82. Some have doubts on their site or state.", "r²SCAN": -16.46, "r²SCAN+rVV10": -16.3, "PBEsol": -16.81, "HSE06": -17.9, "DD-PBE0": -18.14}, {"member": "Re", "note": "Its charge is +6. r²SCAN's cells give -12.94 and -13.26. Some have doubts on their site or state.", "r²SCAN": -13.1, "r²SCAN+rVV10": -12.99, "PBEsol": -13.49, "HSE06": -14.08, "DD-PBE0": -14.18}, {"member": "Os", "note": "Its charge is +4. r²SCAN's cells give -10.77 and -11.63.", "r²SCAN": -11.2, "r²SCAN+rVV10": -11.27, "PBEsol": -12.06, "HSE06": -11.84, "DD-PBE0": -11.98}, {"member": "Ir", "note": "Some have doubts on their site or state.", "r²SCAN": -8.64, "r²SCAN+rVV10": -8.74, "HSE06": -9.28, "DD-PBE0": -9.37}, {"member": "Pt", "note": "Its charge is +2 in r²SCAN, r²SCAN+rVV10 and PBEsol; +4 in HSE06 and DD-PBE0. r²SCAN's cells give -6.76 and -6.54. Some have doubts on their site or state.", "r²SCAN": -6.65, "r²SCAN+rVV10": -6.85, "PBEsol": -6.97, "HSE06": -6.94, "DD-PBE0": -7.09}, {"member": "Au", "note": "Its charge is +2 in r²SCAN, HSE06 and DD-PBE0; +3 in r²SCAN+rVV10 and PBEsol. r²SCAN's cells give -3.60 and -4.01. Some have doubts on their site or state.", "r²SCAN": -3.81, "r²SCAN+rVV10": -3.91, "PBEsol": -3.72, "DD-PBE0": -4.09}, {"member": "Tl", "note": "Its charge is +1 in r²SCAN, r²SCAN+rVV10 and PBEsol; +3 in HSE06 and DD-PBE0. r²SCAN's cells give -4.95 and -4.90. Some have doubts on their site or state.", "r²SCAN": -4.92, "r²SCAN+rVV10": -5.15, "PBEsol": -4.81, "HSE06": -5.37, "DD-PBE0": -5.56}, {"member": "Pb", "note": "Its charge is +2. r²SCAN's cells give -6.87 and -7.42. Some have doubts on their site or state.", "r²SCAN": -7.15, "r²SCAN+rVV10": -7.33, "PBEsol": -7.15, "HSE06": -7.51, "DD-PBE0": -7.63}, {"member": "Bi", "note": "Its charge is +3. r²SCAN's cells give -6.62 and -6.31. Some have doubts on their site or state.", "r²SCAN": -6.46, "r²SCAN+rVV10": -6.51, "PBEsol": -6.68, "HSE06": -7.41, "DD-PBE0": -7.59}]}]}